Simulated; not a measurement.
{"material": "amorphous Si₈₁Ta₁₄Y₅ oxide", "family": "silicate, aluminate and oxynitride glasses", "design": {"Al": 0, "Mg": 0, "Sr": 0, "La": 0, "Y": 5, "Sc": 0, "Ta": 14, "Ti": 0, "nitrogen": 0}, "nominal_atomic_percent": {"Si": 26.6, "Ta": 4.6, "Y": 1.64, "O": 67.16}, "method": "One small cell of this glass, which a learned potential quenched from the melt. r²SCAN in the DFT code relaxed the atoms without spin, in a cell whose volume the potential had set, and HSE06 was run on the result. A gap lies between a cell's highest filled and lowest empty levels at Γ, so tail and defect states count. The formation energy is from the elements' crystals and O₂ and N₂ molecules, with no correction. The quench is many orders of magnitude faster than any real melt's, and the glass has no hydrogen or pores, so a deposited film may be denser or lighter. This composition may crystallise or unmix when it is really melted.", "check_against_measurements": "None of these values has been checked against measurements.", "atoms_in_the_cell": {"O": 53, "Si": 22, "Ta": 3, "Y": 1}, "shows_crystalline_order": false, "formation_energy_ev_per_atom": -2.946, "r2scan_gap_ev": 4.656, "hse06_gap_ev": 5.855, "relaxation": {"converged": true, "steps": 5, "energy_change_ev": -0.083, "largest_force_left_ev_per_angstrom": 0.057}, "structure_from_the_learned_potential": {"cubic_cell_side_angstrom": 10.708, "positions_angstrom": {"O": [[2.459, 10.021, 7.01], [8.217, 10.381, 7.286], [6.047, 5.031, 4.965], [3.629, 5.382, 3.896], [7.264, 5.947, 9.425], [10.685, 6.331, 8.24], [10.24, 7.18, 2.158], [7.196, 4.428, 7.237], [5.253, 4.528, 9.1], [2.579, 0.495, 2.602], [4.908, 8.187, 10.551], [9.317, 0.847, 5.276], [1.66, 8.624, 2.121], [10.148, 2.43, 10.417], [3.446, 1.64, 7.387], [3.057, 9.866, 0.387], [7.746, 9.93, 1.079], [7.906, 7.682, 3.484], [7.066, 8.826, 5.647], [9.963, 4.86, 5.928], [5.497, 8.048, 7.552], [4.303, 10.296, 8.893], [10.415, 0.941, 7.835], [3.601, 1.571, 4.753], [4.0, 6.094, 6.341], [9.866, 2.929, 3.921], [5.065, 1.563, 2.621], [7.875, 1.273, 3.031], [5.409, 0.282, 6.388], [2.853, 3.198, 2.717], [2.58, 6.682, 8.537], [1.645, 4.941, 6.874], [7.601, 2.879, 5.109], [1.739, 7.597, 6.247], [0.91, 8.701, 8.555], [9.158, 5.353, 3.564], [0.672, 0.055, 0.8], [1.927, 5.848, 1.991], [1.918, 0.744, 9.259], [7.881, 6.178, 1.39], [8.746, 7.852, 10.306], [5.443, 0.102, 0.532], [5.283, 2.938, 6.239], [10.612, 9.553, 6.272], [10.245, 3.814, 8.284], [7.845, 3.373, 9.514], [1.024, 7.137, 10.685], [9.385, 10.264, 9.824], [5.299, 7.374, 4.306], [1.061, 4.657, 4.056], [6.913, 9.532, 9.248], [9.536, 5.138, 10.435], [6.077, 9.607, 3.317]], "Si": [[10.205, 4.445, 4.364], [2.504, 6.306, 6.892], [8.8, 6.627, 2.672], [3.015, 0.319, 8.177], [8.124, 9.377, 10.3], [9.445, 3.69, 9.684], [1.976, 10.13, 1.526], [9.628, 0.107, 6.68], [0.065, 4.967, 7.31], [1.232, 8.993, 6.962], [8.388, 6.305, 10.568], [1.061, 7.194, 9.105], [3.517, 1.73, 3.131], [4.514, 9.731, 10.453], [6.61, 8.327, 4.205], [4.448, 1.583, 6.127], [1.061, 7.193, 1.609], [6.81, 4.436, 8.815], [2.375, 4.729, 3.12], [8.649, 1.941, 4.317], [4.751, 5.978, 4.862], [6.565, 3.811, 5.88]], "Ta": [[6.435, 9.63, 7.29], [0.082, 0.759, 9.782], [6.479, 0.26, 2.141]], "Y": [[4.928, 6.712, 9.062]]}}, "structure_relaxed_by_dft": {"cubic_cell_side_angstrom": 10.708, "positions_angstrom": {"O": [[2.448, 10.036, 7.022], [8.214, 10.364, 7.28], [6.05, 5.04, 4.966], [3.622, 5.392, 3.897], [7.237, 5.931, 9.45], [0.02, 6.309, 8.229], [10.243, 7.163, 2.138], [7.197, 4.433, 7.239], [5.246, 4.492, 9.079], [2.56, 0.5, 2.613], [4.87, 8.164, 10.531], [9.316, 0.864, 5.294], [1.647, 8.628, 2.125], [10.159, 2.455, 10.416], [3.452, 1.653, 7.417], [3.033, 9.86, 0.383], [7.752, 9.903, 1.089], [7.909, 7.682, 3.487], [7.057, 8.873, 5.634], [9.971, 4.854, 5.927], [5.522, 8.045, 7.535], [4.292, 10.286, 8.899], [10.411, 0.916, 7.853], [3.573, 1.577, 4.777], [4.002, 6.117, 6.331], [9.878, 2.932, 3.922], [5.054, 1.511, 2.671], [7.882, 1.275, 3.048], [5.402, 0.286, 6.4], [2.861, 3.202, 2.732], [2.597, 6.688, 8.519], [1.67, 4.934, 6.843], [7.61, 2.894, 5.114], [1.731, 7.601, 6.245], [0.904, 8.698, 8.545], [9.148, 5.358, 3.569], [0.669, 0.08, 0.806], [1.938, 5.854, 1.994], [1.911, 0.769, 9.269], [7.887, 6.182, 1.388], [8.746, 7.848, 10.297], [5.423, 0.066, 0.557], [5.282, 2.939, 6.244], [10.606, 9.552, 6.25], [10.26, 3.796, 8.26], [7.857, 3.378, 9.495], [1.052, 7.136, 10.678], [9.374, 10.282, 9.835], [5.305, 7.381, 4.291], [1.061, 4.668, 4.053], [6.913, 9.512, 9.249], [9.536, 5.148, 10.41], [6.094, 9.601, 3.301]], "Si": [[10.204, 4.449, 4.363], [2.505, 6.316, 6.876], [8.8, 6.628, 2.661], [3.01, 0.322, 8.193], [8.126, 9.378, 10.301], [9.449, 3.698, 9.661], [1.968, 10.139, 1.529], [9.626, 0.099, 6.684], [0.097, 4.954, 7.297], [1.224, 9.001, 6.951], [8.378, 6.304, 10.56], [1.08, 7.195, 9.1], [3.511, 1.719, 3.153], [4.505, 9.719, 10.457], [6.618, 8.332, 4.209], [4.437, 1.586, 6.143], [1.068, 7.196, 1.608], [6.795, 4.421, 8.816], [2.376, 4.727, 3.12], [8.651, 1.95, 4.317], [4.755, 5.985, 4.859], [6.566, 3.815, 5.886]], "Ta": [[6.427, 9.635, 7.303], [0.081, 0.771, 9.796], [6.489, 0.259, 2.138]], "Y": [[4.929, 6.703, 9.051]]}}, "run_times": ["a learned potential's quench at 7 K/ps in LAMMPS, 4 melts to a run, 4 runs (399 to 402 atoms): 3,574 to 4,362 s each on 4 vCPUs (AMD EPYC).", "a learned potential's quench of 6 small cells in LAMMPS (82 atoms): 212 s on 4 vCPUs (AMD EPYC).", "r²SCAN relaxation, 6 runs (79 to 82 atoms): 26 to 124 s each on 16 vCPUs (AMD EPYC).", "r²SCAN single point, 6 runs (79 to 82 atoms): 6 to 8 s each on 16 vCPUs (AMD EPYC).", "HSE06 single point, 6 runs (79 to 82 atoms): 12 to 34 s each on 16 vCPUs (AMD EPYC, Intel Xeon)."]}